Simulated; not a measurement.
{"series": "Adsorption of compounds of Mo on fluorinated α-Al₂O₃(0001), with 15.3 bridging F per nm², beyond DFT", "what_changes": "the ligands", "about": "These values are gathered from the members' own records, and the series may have further members that aren't given here. A pair of members is compared in the methods that have both. The methods disagree on it if two put it in opposite orders, each by more than any stated margin, and it's otherwise too close to tell if one is within that margin. Signs are counted likewise. A percentage is null where the mean size is within the margin. Agreement between methods doesn't show that they're right.", "quantities": [{"quantity": "adsorption energy, in eV", "methods_and_checks": ["Plane-wave PAW DFT, with one adsorbate in a periodic slab's cell. A learned potential proposed the poses, r²SCAN+rVV10 relaxed the best, and the other functionals took its lowest structure, which they relaxed again on metals and left as it was elsewhere, so another form may be lower in them. Each value is for the lowest structure found in which the adsorbate stays whole, counted from the clean slab and the free adsorbate, and is negative for binding. A member that reacted in every start, or in effect in its lowest structure, is missing. Reactions weren't searched for and no barrier was calculated, so a member with no remark on a lower product may be only metastable too. Members can also differ in their cell, as each one's coverage shows, and unlike surfaces in their slab's thickness and in how fully they're ended. The methods beyond DFT are single points on r²SCAN+rVV10's structures. The RPA takes the whole slab and PBEsol's orbitals, and rSE adds renormalised single excitations. A CCSD(T)-corrected value is RPA+rSE's on the slab, or failing that r²SCAN+rVV10's, plus CCSD(T)'s difference from it on a capped cluster."], "members": [{"member": "MoOCl4", "note": "0.7 per nm²; no bond to the surface; in r²SCAN+rVV10 its class is unchecked against measurements; in RPA+rSE its class is unchecked against measurements", "RPA+rSE": -0.4, "RPA": -0.31, "r²SCAN+rVV10": -0.46, "rev-vdW-DF2": -0.38, "RPBE-D3": -0.49, "HSE06-D3": -0.66, "ωB97M-V": -0.51}, {"member": "MoF6", "note": "0.7 per nm²; no bond to the surface; in r²SCAN+rVV10 its class is unchecked against measurements; in RPA+rSE its class is unchecked against measurements", "RPA+rSE": -0.24, "RPA": -0.18, "r²SCAN+rVV10": -0.28, "rev-vdW-DF2": -0.18, "RPBE-D3": -0.23, "HSE06-D3": -0.34, "ωB97M-V": -0.26}], "agreement": {"margin": 0.05, "all methods": {"on_each_member's_sign": {"agree": 2, "disagree": 0}, "on_each_pair's_order": {"agree": 1, "disagree": 0}}, "RPA against RPA+rSE": {"on_each_member's_sign": {"agree": 2, "disagree": 0}, "on_each_pair's_order": {"agree": 1, "disagree": 0}, "mean_difference": 0.075, "mean_absolute_difference_as_percent_of_the_mean_size": 23.4, "mean_absolute_difference_in_changes_between_members_as_percent_of_their_mean_size": 18.8}, "r²SCAN+rVV10 against RPA+rSE": {"on_each_member's_sign": {"agree": 2, "disagree": 0}, "on_each_pair's_order": {"agree": 1, "disagree": 0}, "mean_difference": -0.05, "mean_absolute_difference_as_percent_of_the_mean_size": 15.6, "mean_absolute_difference_in_changes_between_members_as_percent_of_their_mean_size": 12.5}, "rev-vdW-DF2 against RPA+rSE": {"on_each_member's_sign": {"agree": 2, "disagree": 0}, "on_each_pair's_order": {"agree": 1, "disagree": 0}, "mean_difference": 0.04, "mean_absolute_difference_as_percent_of_the_mean_size": 12.5, "mean_absolute_difference_in_changes_between_members_as_percent_of_their_mean_size": 25.0}, "RPBE-D3 against RPA+rSE": {"on_each_member's_sign": {"agree": 2, "disagree": 0}, "on_each_pair's_order": {"agree": 1, "disagree": 0}, "mean_difference": -0.04, "mean_absolute_difference_as_percent_of_the_mean_size": 15.6, "mean_absolute_difference_in_changes_between_members_as_percent_of_their_mean_size": 62.5}, "HSE06-D3 against RPA+rSE": {"on_each_member's_sign": {"agree": 2, "disagree": 0}, "on_each_pair's_order": {"agree": 1, "disagree": 0}, "mean_difference": -0.18, "mean_absolute_difference_as_percent_of_the_mean_size": 56.3, "mean_absolute_difference_in_changes_between_members_as_percent_of_their_mean_size": 100.0}, "ωB97M-V against RPA+rSE": {"on_each_member's_sign": {"agree": 2, "disagree": 0}, "on_each_pair's_order": {"agree": 1, "disagree": 0}, "mean_difference": -0.065, "mean_absolute_difference_as_percent_of_the_mean_size": 20.3, "mean_absolute_difference_in_changes_between_members_as_percent_of_their_mean_size": 56.2}}}]}